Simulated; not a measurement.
{"formula": "Fr3NaBr4", "space_group": "Cmmm", "property": "orbital make-up of the electronic states", "method": {"name": "r²SCAN+rVV10, with Löwdin's projections of the states", "program": "our DFT code", "known_error": "In our tests on 61 crystals, our DFT code and VASP agreed within 0.05 eV on a centre and 1 point on a share nine times in ten, but another choice of orbitals often changes a share by 10 to 60% of itself, and typically moves a centre by 0.1 eV, or by 0.3 for an early metal's d and 0.7 for a metal's p."}, "notes": ["Our DFT code projects the states on free atoms' orbitals, made orthogonal by Löwdin's method, and our own script averages over energy, so counts and shares are approximate.", "A shell's centre is the mean energy of the middle 80% of its filled states, over all its element's atoms, and its marks are the means around their 10% and 90% points. Its count includes its share of the bonds, so a formally empty shell has one too.", "Energies are from the valence-band top, and states are counted down to −17 eV. A shell may have gaps between its marks, so its centre is a mean and needn't be a level. Weight in a distant band can pull a mark far out, and the centre too.", "The shares of the highest filled and the lowest empty state are means over any states that are degenerate with them. Those within 0.3 eV can differ, since a flatter band nearby can outweigh that state.", "These states are calculated without spin–orbit coupling, which would split Br 4p.", "The remaining notes are on the crystal's structure and ground state.", "Nearly all the compounds of Fr from which the hull is built are copies of like elements' compounds, so a missing competing phase is likelier than usual.", "The gap of a halide in r²SCAN+rVV10 is typically 25 to 35% too narrow, by our tests.", "With spin–orbit coupling a gap in r²SCAN+rVV10 is usually too narrow, so it needn't be nearer the real one than the gap without."], "caution": "Some of these results are doubtful; see the notes after them.", "structure": {"cell": {"a": 9.98, "b": 14.106, "c": 5.001}, "sites": [["Fr", "2a", 0, 0, 0], ["Fr", "4f", 0.25, 0.25, 0.5], ["Na", "2b", 0.5, 0, 0], ["Br", "4h", 0.2805, 0, 0.5], ["Br", "4i", 0, 0.2822, 0]], "relaxed_in": "r²SCAN+rVV10", "starting_structure": "a guess, made by putting other elements into another crystal's structure, with its cell estimated from like compounds, by learned potentials and a fit to DFT's volumes"}, "values": {"filled_shells": {"Br 4p": {"electrons_per_atom": 5.8, "centre_eV": -0.55, "lower_mark_eV": -1.1, "upper_mark_eV": -0.2}}, "shares_within_0.3_eV_of_the_valence_band_top_percent": {"Br 4p": 93, "the rest": 7}, "shares_within_0.3_eV_of_the_conduction_band_bottom_percent": {"Br 4p": 3, "the rest": 97}, "shares_of_the_highest_filled_state_percent": {"Br 4p": 92, "the rest": 8}, "shares_of_the_lowest_empty_state_percent": {"Br 4p": 1, "the rest": 99}}, "ground_state": {"method": "r²SCAN+rVV10", "program": "our DFT code", "energy_above_hull_meV_per_atom": 109, "magnetic_order": "none"}, "notes_on_the_results": {"notes": ["The rest of the states lies in shells that aren't named, such as most elements' outer s, or in no orbital, as between the atoms. At the conduction-band bottom it is so large that the named shells are a poor description. Most metals' empty p shells aren't projected on, so their neighbours' counts and shares take in part of that weight."]}, "run_times": {"this_property": ["Our DFT code, r²SCAN+rVV10 single point with density of states (8 atoms, 45 k-points, 539-point k-mesh for the density of states): 22 s on 16 vCPUs (Intel Xeon)."]}}